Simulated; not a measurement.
{"series": "Defects on a site of Te in zinc-blende CdTe, at the charge -1", "what_changes": "the guest", "about": "These values are gathered from the members' own records, and the series may have further members that aren't given here. A pair of members is compared in the methods that have both. The methods disagree on it if two put it in opposite orders, each by more than any stated margin, and it's otherwise too close to tell if one is within that margin. Signs are counted likewise. A percentage is null where the mean size is within the margin. Agreement between methods doesn't show that they're right.", "quantities": [{"quantity": "the relaxation volume with the Fermi level tied to the valence band's edge, in Å³", "methods_and_checks": ["Plane-wave PAW DFT, from supercells' stresses, with each method on its own lattice. Against measurements, and as a share of their mean size, HSE06 missed the volumes of 12 dopants in Si, Ge, GaAs and diamond by 20% on average, the pressure shifts of 16 levels in Si, Ge, GaAs and InP by 19%, and the traceless dipoles of 6 defects in Si and diamond by 26%, with every clear sign right. Most of those levels' shifts are largely the band's own. No other host was checked, and so no oxide or nitride."], "members": [{"member": "As on a site of Te", "HSE06": -15.7, "DD-r²SCAN": -16.0, "r²SCAN": -16.4}, {"member": "F on a site of Te", "HSE06": -33.5, "DD-r²SCAN": -36.5, "r²SCAN": -38.0}, {"member": "P on a site of Te", "HSE06": -23.3, "DD-r²SCAN": -23.2, "r²SCAN": -23.8}], "agreement": {"margin": 0.7, "all methods": {"on_each_member's_sign": {"agree": 3, "disagree": 0}, "on_each_pair's_order": {"agree": 3, "disagree": 0}}, "DD-r²SCAN against HSE06": {"on_each_member's_sign": {"agree": 3, "disagree": 0}, "on_each_pair's_order": {"agree": 3, "disagree": 0}, "mean_difference": -1.07, "mean_absolute_difference_as_percent_of_the_mean_size": 4.7, "mean_absolute_difference_in_changes_between_members_as_percent_of_their_mean_size": 17.4}, "r²SCAN against HSE06": {"on_each_member's_sign": {"agree": 3, "disagree": 0}, "on_each_pair's_order": {"agree": 3, "disagree": 0}, "mean_difference": -1.9, "mean_absolute_difference_as_percent_of_the_mean_size": 7.9, "mean_absolute_difference_in_changes_between_members_as_percent_of_their_mean_size": 22.5}}}]}